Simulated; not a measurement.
{"formula": "CuPCl", "space_group": "R-3m", "property": "effective masses", "method": {"name": "r²SCAN+rVV10 without spin–orbit coupling or phonons, as the bare bands' conductivity masses, averaged over each edge's carriers at 300 K", "program": "The DFT code and BoltzTraP2 26.3.1"}, "notes": ["A carrier's mass is the harmonic mean over directions.", "The distance to the next band is the least at one k-point, among the states within 0.1 eV of the edge.", "Coordinates of k are in the reciprocal axes of the conventional cell.", "The remaining notes are on the crystal's structure and ground state.", "r²SCAN+rVV10 puts Cu's and Ag's filled d levels too high, so such a compound's gap is typically 1 to 2 eV too narrow, and can close."], "caution": "Some of these results are doubtful; see the notes after them.", "structure": {"cell": {"a": 3.449, "c": 32.422}, "sites": [["Cu", "6c", 0, 0, 0.0832], ["P", "6c", 0, 0, 0.1484], ["Cl", "6c", 0, 0, 0.3805]], "relaxed_in": "r²SCAN+rVV10", "starting_structure": "a guess, made by putting other elements into another crystal's structure, and relaxing or resizing it with learned potentials"}, "values": {"electron_mass_mₑ": 0.36, "electron_masses_by_direction_mₑ": {"in the ab plane": 0.24, "along c": 23}, "electron_density_of_states_mass_mₑ": 2.5, "effective_density_of_conduction_states_at_300_K_per_cm3": 1e+20, "conduction_bottom_at": "zone-boundary point k = (0.5, 0, 0.5)", "distance_to_the_next_conduction_band_eV": 1.43, "hole_mass_mₑ": 1.4, "hole_masses_by_direction_mₑ": {"in the ab plane": 3.7, "along c": 0.61}, "hole_density_of_states_mass_mₑ": 4.6, "effective_density_of_valence_states_at_300_K_per_cm3": 2.5e+20, "valence_top_at": "near k = (0.07, 0.07, 1.5)", "distance_to_the_next_valence_band_eV": 0.0}, "ground_state": {"method": "r²SCAN+rVV10", "program": "dft", "energy_above_hull_meV_per_atom": 0, "magnetic_order": "none"}, "notes_on_the_results": {"notes": ["The gap of these bands, 0.21 eV, is well under HSE06's with spin–orbit coupling, 0.78, so a light band's mass is probably too light.", "A check of the slopes at some points suggests that the interpolation makes the holes about 13% too heavy.", "The remaining notes are on the crystal's structure and ground state.", "The crystal's relaxation began in space group C2/m with 6 atoms in the primitive cell, and ended within 0.03 Å of the higher symmetry of space group R-3m."], "on_the_method": {"known_error": "These bands' gap is far from HSE06's, which our tests don't cover, and a light band's mass can then be off by a factor of two or more."}}, "run_times": {"this_property": ["r²SCAN+rVV10 single point with band energies, 2 runs (6 atoms, 225 k-points): 11 s (bands at 121 k-points) and 13 s (bands at 1 k-point) on 4 vCPUs (Intel Xeon).", "r²SCAN+rVV10 single point with band energies, 4 runs (6 atoms, 225 k-points): from 9 s (bands at 293 k-points) to 12 s (bands at 320 k-points) on 16 vCPUs (Intel Xeon), summing to 43 s.", "BoltzTraP2, band interpolation and Boltzmann transport (6 atoms, 6 bands, 633 irreducible k-points): 14 s on 4 vCPUs (AMD EPYC).", "Together these used 14 vCPU-minutes."]}}